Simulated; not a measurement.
{"formula": "SrNb6Sn6", "space_group": "P6/mmm", "property": "plasma frequency and Fermi velocity", "method": {"name": "r²SCAN", "program": "The DFT code and BoltzTraP2 26.3.1", "known_error": "In our tests on 28 metals, its plasma frequencies missed the measured ones by 13% in the median and were mostly too high, most of all in the magnets Fe and FeSn, at 1.7 and 2.6 times the measured."}, "notes": ["BoltzTraP2 interpolated the bands from 180 irreducible k-points. The sums over the Fermi surface are at 300 K, without spin–orbit coupling. The plasma frequency is Drude's, unscreened. All electrons are taken to have one mean free path λ, which isn't calculated. Correlations that make electrons heavier are left out."], "structure": {"cell": {"a": 5.818, "c": 9.726}, "sites": [["Sr", "1a", 0, 0, 0], ["Nb", "6i", 0.5, 0, 0.2521], ["Sn", "2c", "1/3", "2/3", 0], ["Sn", "2d", "1/3", "2/3", 0.5], ["Sn", "2e", 0, 0, 0.3183]], "relaxed_in": "r²SCAN", "starting_structure": "a guess, made by putting other elements into another crystal's structure, and relaxing or resizing it with learned potentials"}, "values": {"plasma_frequency_eV": 2.62, "rms_fermi_velocity_1e5_m_per_s": 3.5, "resistivity_times_mean_free_path_1e-16_ohm_m2": 28.1, "lowest_plasma_frequency_eV": 1.85, "highest_plasma_frequency_eV": 2.92, "resistivity_times_mean_free_path_along_best_axis_1e-16_ohm_m2": 23.1, "resistivity_times_mean_free_path_along_worst_axis_1e-16_ohm_m2": 49.0}, "ground_state": {"method": "r²SCAN", "program": "dft", "energy_above_hull_meV_per_atom": 29, "magnetic_order": "none"}, "notes_on_the_results": {"notes": ["The plasma frequency is 2.92 eV in the ab plane and 1.85 along c, with a root mean square of 2.62. On their own k-mesh, these sums have 0.47 states per eV and atom at the Fermi level.", "The resistivity times λ is 23.1 × 10⁻¹⁶ Ω m² in the ab plane and 49.0 along c, with a harmonic mean of 28.1."]}, "run_times": {"this_property": ["r²SCAN single point with band energies (13 atoms, 196 k-points, bands at 30 k-points): 19 s on 4 vCPUs (AMD EPYC).", "r²SCAN single point with band energies, 4 runs (13 atoms, 196 k-points): from 12 s (bands at 64 k-points) to 37 s (bands at 320 k-points) on 16 vCPUs (AMD EPYC), summing to 1.8 min.", "BoltzTraP2, band interpolation and Boltzmann transport, 3 runs (13 atoms, 7 bands): from 2 s (30 irreducible k-points) to 4 s (180 irreducible k-points) on 4 vCPUs (AMD EPYC), summing to 10 s.", "Together these used 30 vCPU-minutes."]}}